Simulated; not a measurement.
{"material": "I4₁md NbAs(001) on F-43m LiZnP(110)", "family": "metals on semiconductors and insulators", "design": {"substrate": "LiZnP", "film": "NbAs", "fit": 1}, "method": "One abrupt interface between two stoichiometric slabs in vacuum, at 0 K, with the film strained to the substrate. The bulk runs that line the slabs up are on that build too, but HSE06's edges are from an earlier one, and keep the places that they have there against the middle of r²SCAN+rVV10's gap. Indices are on the axes of each space group's standard setting. Each crystal was relaxed beforehand in r²SCAN+rVV10 in VASP. The learned potential PET-MAD ranked its faces and endings, and with D3 chose the arrangement, and but for magnetic metals and some other magnets set the film's thinning and inner displacements and each slab's far face, which DFT holds as they are. On earlier builds of our DFT code (PAW, 480 eV, dipole correction), r²SCAN+rVV10 first relaxed up to 6 Å on each side of the interface, and the same atoms of each slab alone, for up to three pairs of endings. The reported pair is the one that then had the highest work of separation less the cost of its two cuts, which is the potential's less what the bare slabs gain in DFT. The (001) of NbAs is cut with its metal outermost. Wherever its bare slab's outer plane isn't yet wholly of As, the method starts that slab again with its outer bilayer slid and turned over, so that each Nb lies over an atom of As in the next bilayer, and each As over one of Nb. The film is then joined to the substrate again. PET-MAD, with D3, tries 48 placings of the two relaxed slabs as rigid bodies, and r²SCAN+rVV10 relaxes the best. That cell ends 0.20 J/m² above the first, so the first is reported. In the reported joined cell, NbAs's outer plane is still wholly of Nb. The other bare slab is the search's own, and may not be its lowest. Band edges are those of the unstrained bulk crystals in HSE06, plus any spin–orbit shift, lined up by the atoms' potentials in each slab's middle, and followed to the interface along any field there. The spin–orbit shifts of LiZnP are from r²SCAN in VASP.", "check_against_measurements": {"summary": "The barriers were compared with published measurements on 249 pairs, whatever face was measured and with a pair's two barriers related by its measured gap, and were 0.45 eV off for electrons and 0.53 for holes (root mean square), with the largest misses on wide gaps. Their differences between two substrates under one metal beat predicting none, though for electrons only narrowly without the gaps of over 5 eV, but those between two metals on one substrate didn't: they were 0.44 eV off against 0.38, though 70% of those measured at 0.2 eV or more had the right sign. The works were compared with those of 62 pairs, mostly from liquid drops on ceramics or glass and then raised by 28% (the median by which the solid metals' calculated surface energies exceed their liquids' measured surface tensions), and were 0.76 J/m² too high on average, most of all on nitrides, SiC and diamond, and their differences were worse than predicting none (1.04 against 0.54 J/m²). The dipole is unchecked. Where two metals' barriers were calculated to differ by 0.65 eV or more, the measured difference was typically a third of that, so a ranking of metals is the calculation's, and may not hold in real contacts. The 25 electron barriers that were calculated at 0.6 eV or less, with 1.5 eV or more for holes, were 0.5 eV too low on average. About a fifth of the library was added after this comparison: most of its magnets, ordered alloys and semimetals, every crystal of over 24 atoms, and those with Pr, Nd or a noble gas. Eleven electron barriers with those metals, seven of them Cr's, were then 0.77 eV off, or 0.43 without Cr on BN, which was 2.2 eV too low. Three more were stopped unfinished.", "properties": {"electron barrier": {"bar": "missed, with an error in a change of substrate of 0.63 eV, against a bar of 0.40 and 1.31 for predicting no change", "least_change_taken_as_resolved": "0.65 eV"}, "hole barrier": {"bar": "missed, with an error in a change of substrate of 0.80 eV, against a bar of 0.40 and 1.71 for predicting no change", "least_change_taken_as_resolved": "0.8 eV"}}, "failed": {"a barrier's change between two metals on one substrate": "an error of 0.44 eV, against a bar of 0.40 and 0.38 for predicting no change", "work of separation": "an error in a change of 1.04 J/m², against a bar of 0.45 and 0.54 for predicting no change"}}, "known_limit": "Against measurements of liquid metals on crystals with a gap, this method's works of separation did worse than predicting no change. They are those of ideal, clean faces, and can be many times the measured ones, above all on diamond, SiC and nitrides. Our DFT code often warns that a k-mesh, which is shifted off Γ, lacks the crystal's symmetry. For 107 bulk crystals with that warning, the HSE06 gaps were within 0.1 eV of VASP's. Its effect on the slabs is untested.", "warnings": ["Nothing tests how far the two crystals would react in time, or whether this interface could be grown. Other faces, endings or oxygen contents can give very different values."], "caution": "Some of these results are doubtful; see the notes after them.", "substrate": {"formula": "LiZnP", "space_group": "F-43m", "lattice_lengths_A": [5.689, 5.689, 5.689], "face": "(110)", "cells_in_the_ending": 1, "outer_planes_before_relaxing": "LiZnP, LiZnP at 2.0 Å", "on_the_relaxed_bare_face": "each element's outermost atom lies at a depth of 0.0 Å for Li, 0.2 Å for P and 0.7 Å for Zn", "hse06_gap_eV": 1.85, "r2scan_rvv10_gap_without_spin_orbit_coupling_eV": 1.52, "spin_orbit_coupling_included": true, "bare_ionisation_energy_eV": 4.46, "bare_electron_affinity_eV": 2.61}, "film": {"formula": "NbAs", "space_group": "I4_1md", "lattice_lengths_A": [3.454, 3.454, 11.718], "face": "(001)", "cells_in_the_ending": 1, "outer_planes_before_relaxing": "Nb, As at 1.0 Å, Nb at 2.9 Å", "on_the_relaxed_bare_face": "each element's outermost atom lies at a depth of 0.0 Å for As and 1.1 Å for Nb", "note": "The lattice lengths are the unstrained crystal's, and the bare levels the strained film's.", "bare_work_function_eV": 4.45}, "fit": "6 cells of NbAs(001) on 3 of LiZnP(110), with [010] along [1-1-2], in 68.7 Å² and 147 atoms; the film is strained by +0.9% and −4.9% in the plane and +2.3% along its normal", "values": {"electron_barrier_eV": 0.96, "hole_barrier_eV": 0.9, "work_of_separation_J_per_m2": 0.67, "shortest_distance_across_A": 2.57, "interface_dipole_eV": 0.88}, "standard_errors": {}, "definitions": {"electron_barrier_eV": "The substrate's conduction edge less the Fermi level.", "hole_barrier_eV": "The Fermi level less the substrate's valence edge.", "work_of_separation_J_per_m2": "The energy to part the interface into two relaxed slabs, with the film still strained.", "shortest_distance_across_A": "The shortest distance between an atom of the substrate and one of the film.", "interface_dipole_eV": "How far joining raises the film's levels against the substrate's, from where a common vacuum level puts them."}, "search": ["the learned potential PET-MAD, with D3's dispersion, relaxed 32 placings, and has a work of separation of 2.87 J/m² for this one, against its own bare slabs", "LiZnP ends, before relaxing and in one cell of its face, in LiZnP, LiZnP at 2.0 Å", "NbAs ends, before relaxing and in one cell of its face, in Nb, As at 1.0 Å, Nb at 2.9 Å"], "other_endings": [], "bonding": "shortest distance across 2.57 Å (Nb–P, the film's atom first); contacts within 1.17 times their covalent radii and 0.7 Å of both atoms' shortest: Nb–P 11.7 per nm² at 2.57–2.91 Å, Nb–Zn 13.1 per nm² at 2.71–3.12 Å, Nb–Li 4.4 per nm² at 2.78–2.98 Å, As–Zn 1.5 per nm² at 2.81 Å", "structure": {"cell_A": [[4.023, 5.689, 0.0], [-8.046, 5.689, 0.0], [0.0, 0.0, 46.08]], "symbols": "Li Zn P Li Zn P Li Zn P Li Zn P Li Zn P Li Zn P Li Zn P Li Zn P Li Zn P Li Zn P Li Zn P Li Zn P Li Zn P Li Zn P Li Zn P Li Zn P Li Zn P Li Zn P Li Zn P Li Zn P Li Zn P Li Zn P Li Zn P Li Zn P Li Zn P Li Zn P Li Zn P Li Zn P Li Zn P Li Zn P Li Zn P Li Zn P Li Zn P As Nb As Nb As Nb As Nb As Nb As Nb As Nb As Nb As Nb As Nb As Nb As Nb As Nb As Nb As Nb As Nb As Nb As Nb As Nb As Nb As Nb As Nb As Nb As Nb", "substrate_atoms": 99, "positions_from_the_learned_potential_A": [[-4.02, 5.63, 6.9], [-4.02, 8.19, 7.54], [-2.01, 7.1, 7.09], [-2.01, 8.58, 9.19], [-2.01, 5.74, 9.09], [-4.02, 9.99, 9.09], [-4.02, 5.68, 11.13], [-4.02, 8.52, 11.14], [-2.01, 7.11, 11.15], [-2.01, 8.53, 13.13], [-2.01, 5.69, 13.13], [-4.02, 9.96, 13.13], [-4.02, 5.69, 15.15], [-4.02, 8.53, 15.15], [-2.01, 7.11, 15.15], [-2.01, 8.53, 17.16], [-2.01, 5.69, 17.16], [-4.02, 9.96, 17.16], [-4.02, 5.69, 19.17], [-4.02, 8.53, 19.17], [-2.01, 7.11, 19.17], [-2.01, 8.53, 21.18], [-2.01, 5.69, 21.18], [-4.02, 9.96, 21.18], [-4.03, 5.69, 23.19], [-4.07, 8.49, 23.14], [-2.01, 7.13, 23.18], [-2.11, 8.5, 25.23], [-1.98, 5.67, 25.11], [-4.11, 9.84, 25.12], [-3.76, 6.02, 26.94], [-4.87, 8.76, 27.28], [-1.74, 7.19, 27.26], [-4.02, 11.31, 6.9], [0.0, 2.5, 7.54], [-6.03, 7.1, 7.09], [2.01, 2.89, 9.19], [-6.03, 5.74, 9.09], [0.0, 4.3, 9.09], [-4.02, 11.37, 11.13], [0.0, 2.83, 11.14], [-6.03, 7.11, 11.15], [-6.03, 8.53, 13.13], [-6.03, 5.69, 13.13], [0.0, 4.27, 13.13], [-8.05, 5.69, 15.15], [-0.0, 2.84, 15.15], [-6.03, 7.11, 15.15], [2.01, 2.84, 17.16], [-6.03, 5.69, 17.16], [0.0, 4.27, 17.16], [-0.0, 0.0, 19.17], [0.0, 2.84, 19.17], [-6.03, 7.11, 19.17], [-6.03, 8.53, 21.18], [-6.03, 5.69, 21.18], [0.0, 4.27, 21.18], [3.98, 5.67, 23.16], [-0.01, 2.89, 23.19], [-6.07, 7.07, 23.18], [1.82, 2.66, 25.2], [-6.09, 5.55, 25.13], [0.08, 4.44, 25.13], [-3.7, 10.86, 27.33], [0.46, 4.06, 27.44], [-6.03, 6.73, 27.23], [0.0, 5.63, 6.9], [0.0, 8.19, 7.54], [2.01, 7.1, 7.09], [-2.01, 2.89, 9.19], [2.01, 5.74, 9.09], [-4.02, 4.3, 9.09], [0.0, 5.68, 11.13], [0.0, 8.52, 11.14], [2.01, 7.11, 11.15], [-2.01, 2.84, 13.13], [2.01, 5.69, 13.13], [-4.02, 4.27, 13.13], [0.0, 5.69, 15.15], [0.0, 8.53, 15.15], [2.01, 7.11, 15.15], [-2.01, 2.84, 17.16], [2.01, 5.69, 17.16], [-4.02, 4.27, 17.16], [-0.0, 5.69, 19.17], [0.0, 8.53, 19.17], [-2.01, 1.42, 19.17], [-2.01, 2.84, 21.18], [2.01, 5.69, 21.18], [-4.02, 4.27, 21.18], [0.05, 5.77, 23.11], [-3.99, 2.86, 23.17], [-1.98, 1.49, 23.27], [-1.66, 2.9, 25.81], [2.19, 5.71, 25.23], [-3.95, 4.22, 25.17], [0.22, 7.12, 25.97], [-4.69, 3.64, 27.44], [2.16, 6.75, 27.58], [-1.95, 9.8, 39.18], [-4.29, 9.33, 38.22], [-2.95, 8.38, 36.19], [-3.29, 10.76, 35.16], [-4.29, 9.31, 33.22], [-1.94, 9.81, 32.22], [-0.59, 8.83, 30.25], [-5.0, 5.55, 29.32], [0.73, 7.91, 39.18], [-1.61, 7.43, 38.22], [-0.27, 6.49, 36.19], [-0.61, 8.86, 35.16], [-1.62, 7.43, 33.22], [0.73, 7.93, 32.28], [2.11, 7.0, 30.39], [-2.28, 3.49, 29.16], [3.42, 6.01, 39.18], [1.07, 5.54, 38.22], [2.41, 4.59, 36.19], [2.08, 6.96, 35.16], [1.07, 5.54, 33.23], [3.44, 6.0, 32.27], [-3.31, 10.75, 30.22], [0.35, 1.75, 29.14], [-3.96, 6.96, 39.18], [-6.3, 6.48, 38.22], [-4.96, 5.54, 36.19], [-5.3, 7.91, 35.16], [-6.28, 6.49, 33.22], [-3.94, 6.95, 32.19], [-2.58, 5.94, 30.16], [-2.92, 8.33, 29.22], [-1.28, 5.06, 39.18], [-3.62, 4.59, 38.22], [-2.28, 3.64, 36.19], [-2.62, 6.01, 35.16], [-3.63, 4.6, 33.23], [-1.28, 5.06, 32.23], [0.01, 4.11, 30.23], [-0.15, 6.52, 29.16], [1.4, 3.16, 39.18], [-0.94, 2.69, 38.22], [0.4, 1.74, 36.19], [0.06, 4.12, 35.16], [-0.93, 2.7, 33.24], [1.4, 3.18, 32.22], [-5.31, 7.95, 30.22], [2.36, 4.69, 29.32]], "relaxed_positions_A": [[-4.02, 5.63, 6.9], [-4.02, 8.19, 7.54], [-2.01, 7.1, 7.09], [-2.01, 8.58, 9.19], [-2.01, 5.74, 9.09], [-4.02, 9.99, 9.09], [-4.02, 5.68, 11.13], [-4.02, 8.52, 11.14], [-2.01, 7.11, 11.15], [-2.01, 8.53, 13.13], [-2.01, 5.69, 13.13], [-4.02, 9.96, 13.13], [-4.02, 5.69, 15.15], [-4.02, 8.53, 15.15], [-2.01, 7.11, 15.15], [-2.01, 8.53, 17.16], [-2.01, 5.69, 17.16], [-4.02, 9.96, 17.16], [-4.02, 5.69, 19.17], [-4.02, 8.53, 19.17], [-2.01, 7.11, 19.17], [-2.01, 8.53, 21.18], [-2.01, 5.69, 21.18], [-4.02, 9.96, 21.18], [-4.03, 5.7, 23.19], [-4.08, 8.5, 23.16], [-2.01, 7.14, 23.17], [-2.1, 8.5, 25.24], [-1.97, 5.65, 25.06], [-4.12, 9.83, 25.13], [-3.74, 5.99, 26.92], [-4.9, 8.72, 27.36], [-1.76, 7.23, 27.31], [-4.02, 11.31, 6.9], [0.0, 2.5, 7.54], [-6.03, 7.1, 7.09], [2.01, 2.89, 9.19], [-6.03, 5.74, 9.09], [0.0, 4.3, 9.09], [-4.02, 11.37, 11.13], [0.0, 2.83, 11.14], [-6.03, 7.11, 11.15], [-6.03, 8.53, 13.13], [-6.03, 5.69, 13.13], [0.0, 4.27, 13.13], [-8.05, 5.69, 15.15], [0.0, 2.84, 15.15], [-6.03, 7.11, 15.15], [2.01, 2.84, 17.16], [-6.03, 5.69, 17.16], [0.0, 4.27, 17.16], [0.0, 0.0, 19.17], [0.0, 2.84, 19.17], [-6.03, 7.11, 19.17], [-6.03, 8.53, 21.18], [-6.03, 5.69, 21.18], [0.0, 4.27, 21.18], [3.99, 5.66, 23.17], [-0.01, 2.89, 23.2], [-6.07, 7.07, 23.18], [1.81, 2.66, 25.24], [-6.08, 5.54, 25.14], [0.08, 4.44, 25.16], [-3.77, 10.87, 27.29], [0.27, 4.12, 27.53], [-6.03, 6.68, 27.27], [0.0, 5.63, 6.9], [0.0, 8.19, 7.54], [2.01, 7.1, 7.09], [-2.01, 2.89, 9.19], [2.01, 5.74, 9.09], [-4.02, 4.3, 9.09], [0.0, 5.68, 11.13], [0.0, 8.52, 11.14], [2.01, 7.11, 11.15], [-2.01, 2.84, 13.13], [2.01, 5.69, 13.13], [-4.02, 4.27, 13.13], [0.0, 5.69, 15.15], [0.0, 8.53, 15.15], [2.01, 7.11, 15.15], [-2.01, 2.84, 17.16], [2.01, 5.69, 17.16], [-4.02, 4.27, 17.16], [0.0, 5.69, 19.17], [0.0, 8.53, 19.17], [-2.01, 1.42, 19.17], [-2.01, 2.84, 21.18], [2.01, 5.69, 21.18], [-4.02, 4.27, 21.18], [0.06, 5.76, 23.12], [-3.99, 2.86, 23.17], [-1.98, 1.49, 23.26], [-1.69, 2.89, 25.8], [2.18, 5.71, 25.22], [-3.94, 4.21, 25.15], [0.19, 7.05, 26.0], [-4.65, 3.65, 27.44], [2.12, 6.79, 27.67], [-1.95, 9.8, 39.28], [-4.29, 9.33, 38.31], [-2.95, 8.38, 36.29], [-3.28, 10.75, 35.26], [-4.28, 9.31, 33.31], [-1.95, 9.81, 32.28], [-0.58, 8.83, 30.29], [-4.99, 5.54, 29.36], [0.74, 7.9, 39.28], [-1.61, 7.43, 38.31], [-0.27, 6.48, 36.29], [-0.6, 8.86, 35.26], [-1.63, 7.44, 33.31], [0.72, 7.92, 32.36], [2.1, 7.02, 30.44], [-2.26, 3.54, 29.22], [3.42, 6.01, 39.28], [1.07, 5.53, 38.31], [2.41, 4.59, 36.29], [2.08, 6.96, 35.26], [1.07, 5.54, 33.33], [3.43, 6.0, 32.35], [-3.3, 10.77, 30.27], [0.35, 1.78, 29.2], [-3.96, 6.96, 39.28], [-6.3, 6.48, 38.31], [-4.96, 5.54, 36.29], [-5.3, 7.91, 35.26], [-6.28, 6.48, 33.31], [-3.95, 6.96, 32.26], [-2.6, 5.96, 30.23], [-2.93, 8.36, 29.3], [-1.27, 5.06, 39.28], [-3.62, 4.59, 38.31], [-2.28, 3.64, 36.29], [-2.61, 6.01, 35.26], [-3.64, 4.61, 33.31], [-1.29, 5.06, 32.32], [0.04, 4.11, 30.33], [-0.18, 6.46, 29.24], [1.41, 3.16, 39.28], [-0.94, 2.69, 38.31], [0.4, 1.74, 36.29], [0.07, 4.12, 35.26], [-0.93, 2.7, 33.34], [1.41, 3.17, 32.31], [-5.3, 7.94, 30.26], [2.37, 4.68, 29.37]], "largest_force_eV_per_A": 0.064}, "notes_on_the_results": {"warnings": ["The joined cell has rearranged, moving an atom of Li in LiZnP by 1.8 Å, and another search could end elsewhere.", "The crystals have begun to react or mix, and the values include that. These atoms have lost at least half of their shortest bonds to their own crystal, and are bonded to the other: 1 Zn of LiZnP (from P to As).", "Alone, the slab of NbAs has rearranged, moving an atom of Nb by 2.1 Å. Its bare levels are that slab's, and the work is measured against it.", "The new slab is one more start, and not a search of the face's reconstructions, and the second joined cell is one more placing. A lower joined cell would have a higher work, and could have another line-up and dipole. The comparison with measurements had each search's own bare slabs and joined cell, so it doesn't test a work that is found this way."]}, "run_times": ["structure search with the learned potential PET-MAD and D3 (147 atoms): 287 s on 16 vCPUs (AMD EPYC).", "r²SCAN+rVV10 potentials and edges of a bulk crystal in our DFT code (3 atoms): 5 s on 16 vCPUs (AMD EPYC).", "HSE06 band edges of a bulk crystal in our DFT code (3 atoms): 6 s on 16 vCPUs (AMD EPYC).", "r²SCAN+rVV10 relaxation of a slab in our DFT code, 3 runs (48 to 147 atoms): 33 to 221 s each on 16 vCPUs (AMD EPYC, Intel Xeon).", "r²SCAN+rVV10 single point of a slab in our DFT code, 3 runs (48 to 147 atoms): 38 to 354 s each on 16 vCPUs (AMD EPYC, Intel Xeon).", "r²SCAN+rVV10 single point of a slab in our DFT code, 3 runs (99 to 147 atoms): 47 to 190 s each on 16 vCPUs (AMD EPYC).", "r²SCAN+rVV10 single point of a slab in our DFT code, 2 runs (48 atoms): 105 to 210 s each on 8 vCPUs (Intel Xeon).", "potentials and band edges of a bulk crystal in our DFT code, in r²SCAN+rVV10 (3 atoms): 4 s on 16 vCPUs (AMD EPYC).", "r²SCAN+rVV10 relaxation of a slab in our DFT code (48 atoms): 177 s on 8 vCPUs (Intel Xeon).", "search of a film's placings with the learned potential PET-MAD and D3 (147 atoms): 58 s on 16 vCPUs (Intel Xeon).", "r²SCAN+rVV10 relaxation of a slab in our DFT code (147 atoms): 100 s on 16 vCPUs (AMD EPYC).", "HSE06 band edges of LiZnP, at listed points and over the zone, in our DFT code (3 atoms): 10 s on 16 vCPUs (AMD EPYC)."]}